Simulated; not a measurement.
{"series": "Covers on the 0.63 nm (110) film of RhAl (CsCl type)", "what_changes": "the element on its upper face, at 8.0 atoms per nm²", "about": "These values are gathered from the members' own records, and the series may have further members that aren't given here. A pair of members is compared in the methods that have both. The methods disagree on it if two put it in opposite orders, each by more than any stated margin, and it's otherwise too close to tell if one is within that margin. Signs are counted likewise. A percentage is null where the mean size is within the margin. Agreement between methods doesn't show that they're right.", "quantities": [{"quantity": "the change in the ballistic conductance along [001], in % of the bare film's", "methods_and_checks": ["Plane-wave DFT in VASP, for perfect, free-standing cuts through the crystal, relaxed in r²SCAN, and scaled to each other method's lattice. The cover has one atom in each repeat of the bare film, or 8.0 per nm². It's perfectly ordered, so it changes the bands but scatters nothing. Its atoms lie 3.0 Å apart, in rows that are 4.2 Å apart and run at 0° to [001] and 90° to [1-10]. Sizes are nominal. The ballistic conductance counts the open channels at 300 K, and isn't a resistivity. It hasn't been checked against measurements."], "members": [{"member": "Cl", "note": "Cl atoms this close in their rows probably repel one another, so they bind more weakly than in a sparser cover, and their overlap may be much of the change in conductance.", "r²SCAN": -17.0, "PBEsol": -14.0, "RPBE": -15.0}, {"member": "F", "r²SCAN": -24.0, "PBEsol": -22.0, "RPBE": -22.0}, {"member": "H", "r²SCAN": -9.0, "PBEsol": -9.0, "RPBE": -7.0}, {"member": "N", "note": "It has moments in r²SCAN, unlike the bulk in these runs. r²SCAN tends to overestimate a metal's moments, so they may be too large or spurious. The methods differ by over half on the largest moment, which is part of their spread. In r²SCAN the cover is unstable to its molecules at this coverage.", "r²SCAN": -7.0, "PBEsol": 3.0, "RPBE": 4.0}, {"member": "O", "r²SCAN": -19.0, "PBEsol": -17.0, "RPBE": -18.0}], "agreement": {"margin": 3.0, "all methods": {"on_each_member's_sign": {"agree": 4, "disagree": 1}, "on_each_pair's_order": {"agree": 8, "disagree": 0, "too_close_to_tell": 2}}, "PBEsol against r²SCAN": {"on_each_member's_sign": {"agree": 4, "disagree": 0, "too_close_to_tell": 1}, "on_each_pair's_order": {"agree": 8, "disagree": 0, "too_close_to_tell": 2}, "mean_difference": 3.4, "mean_absolute_difference_as_percent_of_the_mean_size": 22.4, "mean_absolute_difference_in_changes_between_members_as_percent_of_their_mean_size": 47.7}, "RPBE against r²SCAN": {"on_each_member's_sign": {"agree": 4, "disagree": 1}, "on_each_pair's_order": {"agree": 8, "disagree": 0, "too_close_to_tell": 2}, "mean_difference": 3.6, "mean_absolute_difference_as_percent_of_the_mean_size": 23.7, "mean_absolute_difference_in_changes_between_members_as_percent_of_their_mean_size": 45.5}}}, {"quantity": "the change in the ballistic conductance along [1-10], in % of the bare film's", "methods_and_checks": ["Plane-wave DFT in VASP, for perfect, free-standing cuts through the crystal, relaxed in r²SCAN, and scaled to each other method's lattice. The cover has one atom in each repeat of the bare film, or 8.0 per nm². It's perfectly ordered, so it changes the bands but scatters nothing. Its atoms lie 3.0 Å apart, in rows that are 4.2 Å apart and run at 0° to [001] and 90° to [1-10]. Sizes are nominal. The ballistic conductance counts the open channels at 300 K, and isn't a resistivity. It hasn't been checked against measurements."], "members": [{"member": "Cl", "note": "Cl atoms this close in their rows probably repel one another, so they bind more weakly than in a sparser cover, and their overlap may be much of the change in conductance.", "r²SCAN": -39.0, "PBEsol": -42.0, "RPBE": -43.0}, {"member": "F", "r²SCAN": -43.0, "PBEsol": -44.0, "RPBE": -45.0}, {"member": "H", "r²SCAN": -5.0, "PBEsol": -10.0, "RPBE": -11.0}, {"member": "N", "note": "It has moments in r²SCAN, unlike the bulk in these runs. r²SCAN tends to overestimate a metal's moments, so they may be too large or spurious. The methods differ by over half on the largest moment, which is part of their spread. In r²SCAN the cover is unstable to its molecules at this coverage.", "r²SCAN": -21.0, "PBEsol": -10.0, "RPBE": -13.0}, {"member": "O", "r²SCAN": -44.0, "PBEsol": -43.0, "RPBE": -48.0}], "agreement": {"margin": 3.0, "all methods": {"on_each_member's_sign": {"agree": 5, "disagree": 0}, "on_each_pair's_order": {"agree": 6, "disagree": 0, "too_close_to_tell": 4}}, "PBEsol against r²SCAN": {"on_each_member's_sign": {"agree": 5, "disagree": 0}, "on_each_pair's_order": {"agree": 6, "disagree": 0, "too_close_to_tell": 4}, "mean_difference": 0.6, "mean_absolute_difference_as_percent_of_the_mean_size": 13.8, "mean_absolute_difference_in_changes_between_members_as_percent_of_their_mean_size": 36.0}, "RPBE against r²SCAN": {"on_each_member's_sign": {"agree": 5, "disagree": 0}, "on_each_pair's_order": {"agree": 7, "disagree": 0, "too_close_to_tell": 3}, "mean_difference": -1.6, "mean_absolute_difference_as_percent_of_the_mean_size": 15.8, "mean_absolute_difference_in_changes_between_members_as_percent_of_their_mean_size": 30.0}}}]}